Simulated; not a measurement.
{"subject": "Segregation of In to the Σ5 (310)[001] symmetric tilt boundary of Rh (fcc)", "series": ["Guests at the Σ5 (310)[001] symmetric tilt boundary of Rh (fcc), in which the guest changes", "In at the grain boundaries of Rh (fcc), in which the boundary changes", "In at the Σ5 (310)[001] symmetric tilt boundary of fcc metals, in which the host changes"], "method": "Plane-wave PAW r²SCAN, at a cutoff of 450 eV, with no spin–orbit coupling, zero-point energy or entropy. The periodic cell has 152 sites and one guest for every 0.91 nm² of the boundary, 9.7 Å from its images. Its size is fixed, and its second boundary, whose atoms are held, is 11.8 Å away. The learned potential PET-MAD proposed forms at the boundary from 21 starts. r²SCAN relaxed 6 of those forms, mostly the likeliest to be lowest. The perfect crystal, in a cell of 108 sites, was searched likewise. The starts had the guest both on sites and in holes, and an atom that it replaces goes to the perfect crystal. A guest beside a vacancy wasn't tried, and a large one may lie lower there. Relaxations ran to 0.015 eV/Å, looser than the program's default, on 4 k-points with a Gaussian smearing of 0.25 eV. Each energy is a single point on 28 k-points, at a smearing of 0.15 eV, with a search for lower electronic states, extrapolated to no smearing. In those the program solves a few k-points and interpolates to the rest, which isn't its default, and the search's trials take a coarser mesh. The other cells' meshes are about as dense. The other methods are such single points on r²SCAN's lowest structures, scaled to their own volume of Rh: PBEsol (360 eV, lengths × 0.9943) and RPBE (360 eV, lengths × 1.0142). Neighbours are an element's atoms up to 1.25 times as far as its nearest. A segregation energy is a form's energy less that of the guest's lowest form in the perfect crystal, so a negative one means that the boundary binds it. Whether the guest would dissolve or precipitate isn't tested.", "known_errors": "In our tests on 14 cases in metals, twice the area moved the lowest segregation energy by 0.04 eV on average (6% of the mean size, and at most 0.20 eV), and the change in the work of separation by 0.05 eV on average (5% of the mean size, and at most 0.39 eV). Harder searches on other potentials found a form over 0.05 eV lower, in the bulk or at the boundary, in none of 40 random cases, and on the faces in 1 of 40.", "lab_check": "This sort missed its lab check, of segregation energies in metals. Differences between guests' enthalpies in one metal were off by 0.43 eV, or 139% of their measured size. The median of three of our higher-energy boundaries stood for a polycrystal. Ours is the lowest site's energy at 0 K, while a measurement is made hot, and averages over many sites.", "clean_boundary": {"method": "r²SCAN", "crystal": "fcc", "sigma": 5, "disorientation_deg": 36.87, "energy_J_m2": 1.458, "excess_volume_A": 0.35, "work_of_separation_J_m2": 4.14, "roomiest_hole_radius_A": 2.08, "roomiest_hole_radius_in_the_bulk_A": 1.9, "repeat_in_coincidence_cells": 1, "found_by": "A search of 3,467 trials on interatomic potentials, ranked by the learned PET-MAD, varied the grains' slide, the boundary's number of atoms and its repeat, at the crystal's composition. r²SCAN relaxed the lowest candidates, and this is the lowest of those that ended soundly, or the simplest that ties with it."}, "in_the_perfect_crystal": [{"form": "in place of Rh", "r²SCAN": {"site_without_the_guest": {"neighbours": "12 Rh at a mean 2.69 Å", "Voronoi_volume_A3": 13.7}, "guest_to_neighbours_A": {"Rh": [2.74, 2.74, 2.74, 2.74, 2.74, 2.74, 2.74, 2.74, 2.74, 2.74, 2.74, 2.74]}, "guest_Voronoi_volume_A3": 14.5, "largest_move_of_the_host_A": 0.05, "guest_Bader_charge_e": 0.82}}], "at_the_boundary": [{"form": "in place of Rh, 1.0 Å from the plane (the roomiest site)", "such_places_per_nm2": 8.76, "r²SCAN": {"site_without_the_guest": {"neighbours": "11 Rh at a mean 2.78 Å", "Voronoi_volume_A3": 16.0}, "guest_to_neighbours_A": {"Rh": [2.72, 2.72, 2.74, 2.75, 2.86, 2.88, 2.88, 2.9, 2.9, 2.99, 3.1, 3.34, 3.34, 3.38]}, "guest_Voronoi_volume_A3": 17.1, "largest_move_of_the_host_A": 0.12, "guest_Bader_charge_e": 0.82, "segregation_energy_eV": -0.69}}, {"form": "in place of Rh, 0.6 Å from the plane", "such_places_per_nm2": 8.76, "r²SCAN": {"site_without_the_guest": {"neighbours": "9 Rh at a mean 2.63 Å", "Voronoi_volume_A3": 14.4}, "guest_to_neighbours_A": {"Rh": [2.52, 2.67, 2.67, 2.69, 2.71, 2.78, 2.78, 2.8, 2.8]}, "guest_Voronoi_volume_A3": 15.8, "largest_move_of_the_host_A": 0.11, "guest_Bader_charge_e": 0.69, "segregation_energy_eV": -0.29}}, {"form": "in place of Rh, 2.3 Å from the plane", "such_places_per_nm2": 8.76, "r²SCAN": {"site_without_the_guest": {"neighbours": "11 Rh at a mean 2.67 Å", "Voronoi_volume_A3": 14.2}, "guest_to_neighbours_A": {"Rh": [2.63, 2.63, 2.71, 2.71, 2.75, 2.75, 2.75, 2.81, 2.81, 2.81, 2.82, 3.23]}, "guest_Voronoi_volume_A3": 15.3, "largest_move_of_the_host_A": 0.11, "guest_Bader_charge_e": 0.82, "segregation_energy_eV": -0.16}}, {"form": "in place of Rh, 1.8 Å from the plane", "such_places_per_nm2": 8.76, "r²SCAN": {"site_without_the_guest": {"neighbours": "10 Rh at a mean 2.64 Å", "Voronoi_volume_A3": 14.3}, "guest_to_neighbours_A": {"Rh": [2.52, 2.64, 2.69, 2.69, 2.71, 2.72, 2.73, 2.73, 2.82, 2.82]}, "guest_Voronoi_volume_A3": 15.4, "largest_move_of_the_host_A": 0.11, "guest_Bader_charge_e": 0.77, "segregation_energy_eV": -0.11}}, {"form": "in place of Rh, 3.5 Å from the plane (the tightest site)", "such_places_per_nm2": 8.76, "r²SCAN": {"site_without_the_guest": {"neighbours": "12 Rh at a mean 2.68 Å", "Voronoi_volume_A3": 13.7}, "guest_to_neighbours_A": {"Rh": [2.68, 2.68, 2.72, 2.72, 2.74, 2.74, 2.76, 2.76, 2.77, 2.77, 2.81, 2.82]}, "guest_Voronoi_volume_A3": 14.6, "largest_move_of_the_host_A": 0.14, "guest_Bader_charge_e": 0.83, "segregation_energy_eV": -0.08}}, {"form": "in place of Rh, 2.9 Å from the plane", "such_places_per_nm2": 8.76, "r²SCAN": {"site_without_the_guest": {"neighbours": "12 Rh at a mean 2.69 Å", "Voronoi_volume_A3": 13.8}, "guest_to_neighbours_A": {"Rh": [2.68, 2.69, 2.73, 2.73, 2.74, 2.74, 2.75, 2.75, 2.76, 2.76, 2.82, 2.82]}, "guest_Voronoi_volume_A3": 14.7, "largest_move_of_the_host_A": 0.11, "guest_Bader_charge_e": 0.8, "segregation_energy_eV": -0.05}}], "lowest_form": {"segregation_energy_eV": {"r²SCAN": -0.69, "PBEsol": -0.77, "RPBE": -0.68}, "agreement": "The methods agree on the sign. In r²SCAN, PBEsol and RPBE the boundary binds the guest. They span 0.09 eV, or 12% of the largest."}, "cohesion": {"method": "The cell is parted at the weakest cut that was found for the clean boundary (others may be as weak) by 13 Å of vacuum, with a dipole correction, and relaxed. The change in the work of separation is the guest's energy on the faces less that in its lowest form at the boundary (Rice and Wang's measure), so a positive one strengthens it and a negative one embrittles it. This is ideal brittle parting, with no plasticity, and it matters only as far as the guest gathers there. r²SCAN relaxed 3 of the potential's forms on the faces.", "lab_check": "This sort passed its lab check, of the sign of a guest's effect on cohesion in metals. Most of those measurements are loose, and the size of the change is unchecked.", "with_the_guest_in_its_lowest_form_on_or_just_under_either_face": {"form": "in place of Rh, 0.3 Å beyond the outermost plane of a face", "r²SCAN": {"site_without_the_guest": {"neighbours": "6 Rh at a mean 2.61 Å"}, "guest_off_that_site_A": 0.31, "guest_to_neighbours_A": {"Rh": [2.77, 2.77, 2.78, 2.78, 2.79, 2.84]}, "largest_move_of_the_host_A": 0.05, "guest_Bader_charge_e": 0.52, "change_in_work_function_eV": -0.08, "segregation_energy_eV": -1.71}, "change_in_work_of_separation_eV_per_guest": {"r²SCAN": -1.03, "PBEsol": -1.13, "RPBE": -0.92}, "at_this_coverage": {"r²SCAN": {"J_m2": -0.18, "percent_of_the_clean_work": -4.4}}, "agreement": "The methods agree on the sign. In r²SCAN, PBEsol and RPBE it lowers the work of separation of the boundary. They span 0.21 eV, or 19% of the largest."}, "with_the_guest_left_where_that_cut_finds_it": {"form": "in place of Rh, in the outermost plane of a face", "r²SCAN": {"site_without_the_guest": {"neighbours": "8 Rh at a mean 2.65 Å"}, "guest_off_that_site_A": 0.48, "guest_to_neighbours_A": {"Rh": [2.74, 2.74, 2.75, 2.76, 2.94, 2.94, 2.94, 2.99]}, "largest_move_of_the_host_A": 0.07, "guest_Bader_charge_e": 0.57, "change_in_work_function_eV": -0.08, "segregation_energy_eV": -1.34}, "change_in_work_of_separation_eV_per_guest": {"r²SCAN": -0.66, "PBEsol": -0.69, "RPBE": -0.57}, "at_this_coverage": {"r²SCAN": {"J_m2": -0.12, "percent_of_the_clean_work": -2.8}}, "agreement": "The methods agree on the sign. In r²SCAN, PBEsol and RPBE it lowers the work of this parting, which isn't the easiest. They span 0.12 eV, or 17% of the largest."}}, "structure": {"about": "The lowest form at the boundary, relaxed in r²SCAN, in Å, from the guest outwards. The boundary is normal to z.", "cell": [[7.601, 6.009, 0.0], [-7.601, 6.009, 0.0], [0.0, 0.0, 23.541]], "atoms": "In 0.00 0.00 0.00; Rh -1.98 1.27 1.36; Rh 1.98 1.27 1.36; Rh -1.96 -1.92 0.18; Rh 1.96 -1.92 0.18; Rh 0.00 -2.41 -1.54; Rh -1.94 1.86 -1.03; Rh 1.95 1.86 -1.03; Rh 1.91 -0.57 -2.11; Rh -1.91 -0.57 -2.11; Rh 0.00 1.26 -2.71; Rh 0.00 0.73 3.01; Rh -1.91 -1.08 2.52; Rh 1.91 -1.08 2.52; Rh 0.00 -2.89 1.76; Rh 0.00 3.14 1.77; Rh -3.80 0.06 -0.24; Rh 3.80 0.06 -0.24; Rh 0.00 3.65 -1.51; Rh 0.00 -1.14 -3.92; Rh 0.00 -1.68 4.24; Rh -1.91 4.17 0.18; Rh 1.92 4.17 0.18; Rh -1.90 -4.19 -1.04; Rh 1.90 -4.18 -1.04; Rh -3.80 -2.35 -1.55; Rh 3.80 -2.35 -1.55; Rh -1.90 2.52 3.64; Rh 1.90 2.52 3.64; Rh -3.80 1.25 -2.74; Rh 3.80 1.25 -2.74; Rh -1.90 -2.95 -3.37; Rh 1.90 -2.95 -3.37; Rh -1.89 3.06 -3.37; Rh 1.89 3.06 -3.37; Rh -1.89 0.65 -4.51; Rh 1.90 0.65 -4.51; Rh -3.82 0.72 3.06; Rh 3.82 0.72 3.06; Rh 3.79 -2.86 1.82; Rh -3.79 -2.86 1.82; Rh -1.89 0.12 4.87; Rh 1.90 0.12 4.87; Rh -1.89 -3.49 3.62; Rh 1.89 -3.49 3.62; Rh 0.00 -4.78 -2.74; Rh -3.80 -1.15 -3.95; Rh 3.81 -1.15 -3.95; Rh 0.00 2.46 -5.15; Rh 0.00 1.91 5.46; Rh -3.80 -1.68 4.25; Rh 3.80 -1.68 4.25; Rh 0.00 -5.95 -0.22; Rh -5.69 1.23 1.34; Rh 5.69 1.23 1.34; Rh 0.00 4.33 4.25; Rh 0.00 -5.30 3.02; Rh -5.70 -0.57 -2.11; Rh 5.70 -0.57 -2.11; Rh 0.00 -3.55 -5.14; Rh 0.00 4.86 -3.94; Rh -1.90 -1.74 -5.75; Rh 1.90 -1.74 -5.75; Rh 5.70 -1.09 2.53; Rh -5.70 -1.09 2.53; Rh 0.00 0.06 -6.33; Rh 0.00 -0.50 6.65; Rh -1.90 -2.31 6.03; Rh 1.90 -2.31 6.03; Rh 0.00 -4.10 5.45; Rh -3.79 2.46 -5.14; Rh 3.80 2.46 -5.14; Rh -3.80 1.91 5.46; Rh 3.81 1.91 5.46; Rh -5.70 0.64 -4.52; Rh 5.70 0.64 -4.52; Rh -1.90 3.70 6.04; Rh 1.90 3.70 6.04; Rh -3.79 0.06 -6.34; Rh 3.80 0.06 -6.34; Rh -1.90 1.85 -6.91; Rh 1.90 1.85 -6.91; Rh -1.90 4.28 -5.76; Rh 1.91 4.28 -5.76; Rh -5.70 0.12 4.88; Rh 5.71 0.12 4.88; Rh -1.90 1.30 7.27; Rh 1.90 1.30 7.27; Rh -3.80 -0.50 6.65; Rh 3.80 -0.50 6.65; Rh 0.00 -2.35 -7.53; Rh -1.90 -4.15 -6.91; Rh 1.91 -4.15 -6.91; Rh 0.00 -2.92 7.85; Rh 0.00 3.66 -7.53; Rh -1.89 -0.53 -8.16; Rh 1.90 -0.53 -8.16; Rh 0.00 3.09 7.85; Rh 0.00 5.51 6.65; Rh 0.00 -5.95 -6.34; Rh -1.90 -1.12 8.42; Rh 1.90 -1.12 8.42; Rh -3.80 -2.35 -7.54; Rh 3.80 -2.35 -7.53; Rh 0.01 1.27 -8.75; Rh 0.00 0.68 9.05; Rh -3.80 -2.92 7.85; Rh 3.80 -2.92 7.85; Rh -5.70 1.30 7.27; Rh 5.70 1.30 7.27; Rh -3.80 1.27 -8.75; Rh 3.81 1.27 -8.75; Rh -3.80 0.68 9.05; Rh 3.80 0.68 9.05; Rh -1.90 -2.93 -9.25; Rh 1.91 -2.93 -9.25; Rh -1.90 3.08 -9.25; Rh 1.91 3.08 -9.25; Rh 0.00 -4.74 -8.75; Rh -5.69 -0.53 -8.16; Rh 5.71 -0.53 -8.16; Rh 0.00 -1.14 -10.02; Rh -1.90 2.49 9.68; Rh 1.91 2.49 9.68; Rh -5.70 -1.12 8.42; Rh 5.70 -1.12 8.42; Rh 0.00 -1.72 10.26; Rh -1.90 -3.52 9.68; Rh 1.90 -3.52 9.68; Rh 0.00 -5.33 9.05; Rh -1.90 0.77 -10.43; Rh 1.91 0.77 -10.43; Rh -3.80 -1.14 -10.02; Rh 3.81 -1.14 -10.02; Rh -1.90 0.08 10.76; Rh 1.91 0.08 10.76; Rh -3.80 -1.72 10.27; Rh 3.80 -1.72 10.27; Rh 0.00 4.29 10.26; Rh 0.01 4.87 -10.02; Rh 0.00 1.87 11.54; Rh -5.70 0.77 -10.43; Rh 5.71 0.77 -10.43; Rh -1.90 -2.24 -11.60; Rh 1.91 -2.24 -11.60; Rh -5.70 0.08 10.76; Rh 5.71 0.08 10.76; Rh 0.01 -4.14 11.54; Rh -3.80 1.87 11.54; Rh 3.81 1.87 11.54; Rh -1.90 3.77 -11.60; Rh 1.91 3.77 -11.60"}, "run_times": ["relaxations with the learned potential PET-MAD, which propose the guest's sites, 3 runs (108 to 152 atoms): 90 to 380 s each on 16 vCPUs (AMD EPYC).", "r²SCAN relaxation, 11 runs (108 to 152 atoms): 100 to 622 s each on 8 vCPUs (AMD EPYC, Intel Xeon).", "r²SCAN single point, with a search for lower electronic states, in the DFT code, 2 runs (108 to 152 atoms): 33 to 50 s each on one H200.", "r²SCAN single point, with a search for lower electronic states, in the DFT code, 8 runs (108 to 152 atoms): 314 to 4,242 s each on 16 vCPUs (AMD EPYC, AMD EPYC 9755, Intel Xeon, Intel Xeon 6975P-C, Intel Xeon Platinum 8259CL).", "PBEsol stresses of the perfect crystal, for its lattice, in the DFT code (1 atoms): 6 s on 16 vCPUs (AMD EPYC).", "PBEsol single point, with a search for lower electronic states, in the DFT code, 2 runs (108 atoms): 144 to 220 s each on 8 vCPUs (AMD EPYC, Intel Xeon).", "RPBE stresses of the perfect crystal, for its lattice, in the DFT code (1 atoms): 5 s on 16 vCPUs (AMD EPYC).", "RPBE single point, with a search for lower electronic states, in the DFT code, 2 runs (108 atoms): 247 to 508 s each on 8 vCPUs (AMD EPYC, AMD EPYC 9755).", "PBEsol single point, with a search for lower electronic states, in the DFT code, 3 runs (152 atoms): 33 to 37 s each on one H100.", "PBEsol single point, with a search for lower electronic states, in the DFT code (152 atoms): 404 s on 16 vCPUs (AMD EPYC).", "RPBE single point, with a search for lower electronic states, in the DFT code, 3 runs (152 atoms): 26 to 47 s each on one H100.", "RPBE single point, with a search for lower electronic states, in the DFT code (152 atoms): 365 s on 16 vCPUs (AMD EPYC).", "r²SCAN relaxation, 4 runs (152 to 153 atoms): 291 to 1,287 s each on 16 vCPUs (AMD EPYC, Intel Xeon).", "r²SCAN relaxation (152 atoms): 19 s on one H100.", "r²SCAN single point, with a search for lower electronic states, in the DFT code, 3 runs (152 to 153 atoms): 192 to 241 s each on one H100.", "PBEsol single point, with a search for lower electronic states, in the DFT code (152 atoms): 39 s on one H200.", "RPBE single point, with a search for lower electronic states, in the DFT code (152 atoms): 33 s on one H200."]}